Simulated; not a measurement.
{"material": "F-43m BAs(110) on Pca2₁ HfO₂(100)", "family": "junctions of semiconductors and insulators", "design": {"substrate": "HfO2 Pca2_1", "film": "BAs", "fit": 1}, "method": "One abrupt interface between two stoichiometric slabs in vacuum, at 0 K, with the film strained to the substrate. Indices are on the axes of each space group's standard setting. Each crystal was relaxed beforehand in r²SCAN+rVV10 in VASP. The learned potential PET-MAD ranked its faces and endings, and with D3 chose the arrangement, and but for magnetic metals and some other magnets set the film's thinning and inner displacements and each slab's far face, which DFT holds as they are. r²SCAN+rVV10 in our DFT code (PAW, 480 eV, dipole correction) relaxed up to 6 Å on each side of the interface, and the same atoms of each slab alone, for up to three pairs of endings. The values are those of the pair with the highest work of separation less the cost of its two cuts, which is the potential's less what the bare slabs gain in DFT. Band edges are those of the unstrained bulk crystals in HSE06, plus any spin–orbit shift from r²SCAN in VASP, lined up by the atoms' potentials in each slab's middle, and followed to the interface along any field there.", "check_against_measurements": {"summary": "The valence offsets were compared with published measurements on 103 pairs, whatever face was measured, and the conduction offsets on 40, many of them derived from measured gaps. They were 0.91 and 0.93 eV off (root mean square). Half of the valence offsets were within 0.38 eV, but 19 missed by over 1 eV, and the worst by 3.9 eV. Sorted afterwards, those with a face that is said to be made neutral by a partly filled plane, or with a warning of a field, did no better than predicting no change, and those with a gap of over 6 eV were about 1.2 eV off. The work and the dipole are unchecked. About a fifth of the library was added after this comparison: most of its magnets, ordered alloys and semimetals, every crystal of over 24 atoms, and those with Pr, Nd or a noble gas.", "properties": {"valence offset": {"bar": "missed, with a mean error in a change of 0.92 eV, against a bar of 0.35 and 1.76 for predicting no change", "least_change_taken_as_resolved": "0.95 eV"}, "conduction offset": {"bar": "missed, with a mean error in a change of 0.70 eV, against a bar of 0.35 and 1.42 for predicting no change", "least_change_taken_as_resolved": "0.95 eV"}}}, "known_limit": "Our DFT code often warns that a k-mesh, which is shifted off Γ, lacks the crystal's symmetry. For 107 bulk crystals with that warning, the HSE06 gaps were within 0.1 eV of VASP's. Its effect on the slabs is untested.", "warnings": ["Nothing tests how far the two crystals would react in time, or whether this interface could be grown. Other faces, endings or oxygen contents can give very different values."], "caution": "Some of these results are doubtful; see the notes after them.", "substrate": {"formula": "HfO2", "space_group": "Pca2_1", "lattice_lengths_A": [5.223, 5.015, 5.037], "face": "(100)", "cells_in_the_ending": 1, "outer_planes_before_relaxing": "O, O at 0.5 Å, Hf at 1.1 Å, Hf at 1.4 Å (the cut goes through a plane of O₂, and leaves it partly filled, with O)", "on_the_relaxed_bare_face": "each element's outermost atom lies at a depth of 0.0 Å for O and 0.9 Å for Hf", "hse06_gap_eV": 6.04, "r2scan_rvv10_gap_without_spin_orbit_coupling_eV": 4.95, "spin_orbit_coupling_included": true, "bare_ionisation_energy_eV": 8.79, "bare_electron_affinity_eV": 2.75}, "film": {"formula": "BAs", "space_group": "F-43m", "lattice_lengths_A": [4.78, 4.78, 4.78], "face": "(110)", "cells_in_the_ending": 1, "outer_planes_before_relaxing": "BAs, BAs at 1.7 Å", "on_the_relaxed_bare_face": "each element's outermost atom lies at a depth of 0.0 Å for As and 0.5 Å for B", "note": "The lattice lengths are the unstrained crystal's, and the bare levels the strained film's.", "hse06_gap_eV": 1.75, "r2scan_rvv10_gap_without_spin_orbit_coupling_eV": 1.34, "spin_orbit_coupling_included": true, "bare_ionisation_energy_eV": 5.61, "bare_electron_affinity_eV": 3.86}, "fit": "3 cells of BAs(110) on 2 of HfO₂(100), with [001] along [010], in 50.5 Å² and 168 atoms; the film is strained by +4.9% and −0.7% in the plane and −0.8% along its normal", "values": {"valence_offset_eV": 4.11, "conduction_offset_eV": -0.18, "work_of_separation_J_per_m2": 1.13, "shortest_distance_across_A": 1.44, "interface_dipole_eV": 0.92, "alignment": "straddling (type I), with the lower conduction edge in BAs and the higher valence edge in BAs"}, "standard_errors": {}, "definitions": {"valence_offset_eV": "The film's valence edge less the substrate's.", "conduction_offset_eV": "The film's conduction edge less the substrate's.", "work_of_separation_J_per_m2": "The energy to part the interface into two relaxed slabs, with the film still strained.", "shortest_distance_across_A": "The shortest distance between an atom of the substrate and one of the film.", "interface_dipole_eV": "How far joining raises the film's levels against the substrate's, from where a common vacuum level puts them."}, "search": ["the learned potential PET-MAD, with D3's dispersion, relaxed 32 placings, and has a work of separation of 1.26 J/m² for this one", "HfO₂ ends, before relaxing and in one cell of its face, in O, O at 0.5 Å, Hf at 1.1 Å, Hf at 1.4 Å (the cut goes through a plane of O₂, and leaves it partly filled, with O)", "BAs ends, before relaxing and in one cell of its face, in BAs, BAs at 1.7 Å"], "other_endings": [], "bonding": "shortest distance across 1.44 Å (B–O, the film's atom first); contacts within 1.17 times their covalent radii and 0.7 Å of both atoms' shortest: B–O 4.0 per nm² at 1.44–1.46 Å, As–O 2.0 per nm² at 1.93 Å, B–Hf 2.0 per nm² at 2.41 Å, As–Hf 5.9 per nm² at 2.66–3.32 Å", "structure": {"cell_A": [[5.015, 0.0, 0.0], [0.0, 10.074, 0.0], [0.0, 0.0, 56.0]], "symbols": "O O Hf Hf O O O O Hf Hf O O O O Hf Hf O O O O Hf Hf O O O O Hf Hf O O O O Hf Hf O O O O Hf Hf O O O O Hf Hf O O O O Hf Hf O O O O Hf Hf O O O O Hf Hf O O O O Hf Hf O O O O Hf Hf O O O O Hf Hf O O B As B As B As B As B As B As B As B As B As B As B As B As B As B As B As B As B As B As B As B As B As B As B As B As B As B As B As B As B As B As B As B As B As B As B As B As B As B As B As B As B As B As", "substrate_atoms": 84, "positions_from_the_learned_potential_A": [[0.01, 3.82, 7.43], [2.46, 1.13, 7.62], [1.2, 2.53, 8.37], [3.79, 10.03, 8.55], [2.72, 3.43, 9.24], [0.08, 1.29, 9.48], [0.11, 3.79, 10.02], [2.74, 0.84, 10.36], [3.82, 2.52, 10.96], [1.18, 10.05, 11.28], [2.18, 3.27, 11.86], [4.83, 1.26, 12.28], [4.82, 3.77, 12.58], [2.15, 0.69, 13.07], [1.17, 2.52, 13.59], [3.85, 0.0, 13.93], [2.87, 3.21, 14.45], [0.2, 1.26, 14.99], [0.2, 3.78, 15.14], [2.87, 0.69, 15.68], [3.85, 2.52, 16.2], [1.17, 0.0, 16.54], [2.15, 3.21, 17.06], [4.81, 1.26, 17.6], [4.81, 3.78, 17.76], [2.15, 0.69, 18.29], [1.17, 2.52, 18.81], [3.85, 0.0, 19.15], [2.87, 3.21, 19.67], [0.2, 1.27, 20.21], [0.19, 3.78, 20.48], [2.87, 0.74, 20.92], [3.84, 2.51, 21.43], [1.16, 10.06, 21.69], [2.25, 3.36, 22.41], [4.92, 1.29, 22.79], [4.85, 3.78, 23.23], [2.27, 0.81, 23.51], [1.25, 2.44, 24.02], [3.94, 10.03, 24.35], [2.62, 3.43, 25.22], [0.04, 1.57, 25.44], [0.01, 8.85, 7.43], [2.46, 6.16, 7.62], [1.2, 7.57, 8.37], [3.79, 4.99, 8.55], [2.72, 8.47, 9.24], [0.08, 6.32, 9.48], [0.11, 8.83, 10.02], [2.74, 5.88, 10.36], [3.82, 7.55, 10.96], [1.18, 5.01, 11.28], [2.18, 8.31, 11.86], [4.83, 6.3, 12.28], [4.82, 8.81, 12.58], [2.15, 5.73, 13.07], [1.17, 7.56, 13.59], [3.85, 5.04, 13.93], [2.87, 8.25, 14.45], [0.2, 6.3, 14.99], [0.2, 8.82, 15.14], [2.87, 5.73, 15.68], [3.85, 7.56, 16.2], [1.17, 5.04, 16.54], [2.15, 8.25, 17.06], [4.81, 6.3, 17.6], [4.81, 8.82, 17.76], [2.15, 5.73, 18.29], [1.17, 7.56, 18.81], [3.85, 5.04, 19.15], [2.87, 8.25, 19.67], [0.18, 6.3, 20.27], [0.19, 8.83, 20.34], [2.82, 5.73, 20.96], [3.83, 7.56, 21.41], [1.13, 5.08, 21.83], [2.07, 8.2, 22.16], [4.7, 6.31, 22.94], [4.83, 8.85, 22.9], [2.0, 5.76, 23.66], [1.21, 7.63, 24.01], [3.73, 5.05, 24.38], [2.8, 8.47, 24.55], [0.19, 8.62, 25.49], [1.77, 3.39, 48.06], [0.75, 1.71, 48.57], [4.53, 1.71, 46.81], [3.33, 3.39, 46.82], [2.01, 3.39, 45.13], [0.76, 1.71, 45.13], [4.53, 1.71, 43.46], [3.28, 3.39, 43.46], [2.02, 3.39, 41.79], [0.77, 1.71, 41.79], [4.53, 1.71, 40.11], [3.28, 3.39, 40.11], [2.02, 3.39, 38.43], [0.77, 1.71, 38.43], [4.53, 1.71, 36.75], [3.28, 3.39, 36.75], [2.02, 3.39, 35.08], [0.77, 1.71, 35.08], [4.53, 1.71, 33.4], [3.28, 3.39, 33.4], [2.02, 3.39, 31.72], [0.77, 1.71, 31.72], [4.52, 1.71, 30.06], [3.3, 3.4, 30.06], [1.98, 3.4, 28.41], [0.79, 1.71, 28.42], [4.51, 1.65, 26.8], [3.41, 3.42, 26.93], [1.77, 6.75, 48.06], [0.75, 5.07, 48.57], [4.53, 5.07, 46.81], [3.33, 6.75, 46.82], [2.01, 6.75, 45.13], [0.76, 5.07, 45.13], [4.53, 5.07, 43.46], [3.28, 6.75, 43.46], [2.02, 6.75, 41.79], [0.77, 5.07, 41.79], [4.53, 5.07, 40.11], [3.28, 6.75, 40.11], [2.02, 6.75, 38.43], [0.77, 5.07, 38.43], [4.53, 5.07, 36.75], [3.28, 6.75, 36.75], [2.02, 6.75, 35.08], [0.77, 5.07, 35.08], [4.53, 5.07, 33.4], [3.28, 6.75, 33.4], [2.02, 6.75, 31.72], [0.77, 5.07, 31.72], [4.54, 5.08, 30.03], [3.27, 6.74, 30.05], [2.03, 6.75, 28.37], [0.78, 5.09, 28.32], [4.53, 5.09, 26.68], [3.27, 6.74, 26.7], [1.77, 0.03, 48.06], [0.75, 8.43, 48.57], [4.53, 8.43, 46.81], [3.33, 0.03, 46.82], [2.01, 0.03, 45.13], [0.76, 8.43, 45.13], [4.53, 8.43, 43.46], [3.28, 0.03, 43.46], [2.02, 0.03, 41.79], [0.77, 8.43, 41.79], [4.53, 8.43, 40.11], [3.28, 0.03, 40.11], [2.02, 0.03, 38.43], [0.77, 8.43, 38.43], [4.53, 8.43, 36.75], [3.28, 0.03, 36.75], [2.02, 0.03, 35.08], [0.77, 8.43, 35.08], [4.53, 8.43, 33.4], [3.28, 0.03, 33.4], [2.02, 0.03, 31.72], [0.77, 8.43, 31.72], [4.53, 8.42, 30.05], [3.28, 0.03, 30.08], [1.98, 0.02, 28.47], [0.77, 8.42, 28.4], [4.52, 8.46, 26.74], [3.21, 0.07, 26.89]], "relaxed_positions_A": [[0.01, 3.82, 7.43], [2.46, 1.13, 7.62], [1.2, 2.53, 8.37], [3.79, 10.03, 8.55], [2.72, 3.43, 9.24], [0.08, 1.29, 9.48], [0.11, 3.79, 10.02], [2.74, 0.84, 10.36], [3.82, 2.52, 10.96], [1.18, 10.05, 11.28], [2.18, 3.27, 11.86], [4.83, 1.26, 12.28], [4.82, 3.77, 12.58], [2.15, 0.69, 13.07], [1.17, 2.52, 13.59], [3.85, 0.0, 13.93], [2.87, 3.21, 14.45], [0.2, 1.26, 14.99], [0.2, 3.78, 15.14], [2.87, 0.69, 15.68], [3.85, 2.52, 16.2], [1.17, 0.0, 16.54], [2.15, 3.21, 17.06], [4.81, 1.26, 17.6], [4.81, 3.78, 17.76], [2.15, 0.69, 18.29], [1.17, 2.52, 18.81], [3.85, 0.0, 19.15], [2.87, 3.21, 19.67], [0.22, 1.26, 20.19], [0.19, 3.78, 20.45], [2.89, 0.71, 20.89], [3.85, 2.5, 21.45], [1.19, 10.02, 21.71], [2.25, 3.36, 22.36], [4.94, 1.27, 22.76], [4.85, 3.76, 23.18], [2.31, 0.86, 23.42], [1.25, 2.44, 24.0], [3.94, 10.07, 24.34], [2.61, 3.43, 25.16], [0.04, 1.63, 25.43], [0.01, 8.85, 7.43], [2.46, 6.16, 7.62], [1.2, 7.57, 8.37], [3.79, 4.99, 8.55], [2.72, 8.47, 9.24], [0.08, 6.32, 9.48], [0.11, 8.83, 10.02], [2.74, 5.88, 10.36], [3.82, 7.55, 10.96], [1.18, 5.01, 11.28], [2.18, 8.31, 11.86], [4.83, 6.3, 12.28], [4.82, 8.81, 12.58], [2.15, 5.73, 13.07], [1.17, 7.56, 13.59], [3.85, 5.04, 13.93], [2.87, 8.25, 14.45], [0.2, 6.3, 14.99], [0.2, 8.82, 15.14], [2.87, 5.73, 15.68], [3.85, 7.56, 16.2], [1.17, 5.04, 16.54], [2.15, 8.25, 17.06], [4.81, 6.3, 17.6], [4.81, 8.82, 17.76], [2.15, 5.73, 18.29], [1.17, 7.56, 18.81], [3.85, 5.04, 19.15], [2.87, 8.25, 19.67], [0.19, 6.3, 20.23], [0.19, 8.82, 20.32], [2.85, 5.71, 20.92], [3.84, 7.56, 21.44], [1.14, 5.09, 21.82], [2.05, 8.14, 22.14], [4.7, 6.29, 22.92], [4.85, 8.84, 22.91], [2.02, 5.75, 23.61], [1.21, 7.58, 24.09], [3.72, 5.02, 24.36], [2.72, 8.6, 24.49], [0.13, 8.62, 25.49], [1.71, 3.46, 48.08], [0.69, 1.78, 48.58], [4.47, 1.78, 46.83], [3.27, 3.46, 46.84], [1.96, 3.45, 45.15], [0.71, 1.78, 45.15], [4.47, 1.78, 43.48], [3.22, 3.46, 43.48], [1.97, 3.46, 41.8], [0.71, 1.78, 41.8], [4.47, 1.78, 40.13], [3.22, 3.46, 40.13], [1.97, 3.46, 38.45], [0.71, 1.78, 38.45], [4.47, 1.78, 36.77], [3.22, 3.46, 36.77], [1.97, 3.46, 35.09], [0.71, 1.78, 35.09], [4.47, 1.78, 33.42], [3.22, 3.46, 33.42], [1.97, 3.46, 31.74], [0.71, 1.78, 31.74], [4.47, 1.78, 30.06], [3.24, 3.47, 30.07], [1.94, 3.48, 28.4], [0.75, 1.78, 28.42], [4.51, 1.72, 26.79], [3.39, 3.48, 26.93], [1.71, 6.81, 48.08], [0.69, 5.13, 48.58], [4.47, 5.13, 46.83], [3.27, 6.81, 46.84], [1.96, 6.81, 45.15], [0.71, 5.14, 45.15], [4.47, 5.14, 43.48], [3.22, 6.81, 43.48], [1.97, 6.81, 41.8], [0.71, 5.14, 41.8], [4.47, 5.14, 40.13], [3.22, 6.81, 40.13], [1.97, 6.81, 38.45], [0.71, 5.14, 38.45], [4.47, 5.14, 36.77], [3.22, 6.81, 36.77], [1.97, 6.81, 35.09], [0.71, 5.14, 35.09], [4.47, 5.14, 33.42], [3.22, 6.81, 33.42], [1.97, 6.81, 31.74], [0.71, 5.14, 31.74], [4.48, 5.14, 30.04], [3.21, 6.81, 30.06], [1.96, 6.81, 28.38], [0.71, 5.16, 28.34], [4.5, 5.2, 26.64], [3.15, 6.81, 26.67], [1.71, 0.1, 48.08], [0.69, 8.49, 48.58], [4.47, 8.49, 46.83], [3.27, 0.1, 46.84], [1.96, 0.1, 45.15], [0.71, 8.49, 45.15], [4.47, 8.49, 43.48], [3.22, 0.1, 43.48], [1.97, 0.1, 41.8], [0.71, 8.49, 41.8], [4.47, 8.49, 40.13], [3.22, 0.1, 40.13], [1.97, 0.1, 38.45], [0.71, 8.49, 38.45], [4.47, 8.49, 36.77], [3.22, 0.1, 36.77], [1.97, 0.1, 35.09], [0.71, 8.49, 35.09], [4.47, 8.49, 33.42], [3.22, 0.1, 33.42], [1.97, 0.1, 31.74], [0.71, 8.49, 31.74], [4.47, 8.48, 30.07], [3.22, 0.09, 30.09], [1.93, 0.08, 28.47], [0.7, 8.48, 28.4], [4.44, 8.51, 26.73], [3.16, 0.16, 26.87]], "largest_force_eV_per_A": 0.046}, "notes_on_the_results": {"warnings": ["HfO₂'s bare levels, and so the dipole, are those of its partly filled plane, and may be far from a real surface's. So may the line-up, where the crystals hardly bond.", "The joined cell has rearranged, moving an atom of O in HfO₂ by 2.3 Å, and another search could end elsewhere."]}, "run_times": ["structure search with the learned potential PET-MAD and D3 (168 atoms): 356 s on 16 vCPUs (Intel Xeon).", "r²SCAN+rVV10 potentials and edges of a bulk crystal in our DFT code, 2 runs (2 to 12 atoms): 4 to 10 s each on 16 vCPUs (AMD EPYC, Intel Xeon).", "HSE06 band edges of a bulk crystal in our DFT code, 2 runs (2 to 12 atoms): 8 to 11 s each on 16 vCPUs (AMD EPYC, Intel Xeon).", "r²SCAN+rVV10 relaxation of a slab in our DFT code, 3 runs (84 to 168 atoms): 72 to 934 s each on 16 vCPUs (AMD EPYC).", "r²SCAN+rVV10 single point of a slab in our DFT code, 3 runs (84 to 168 atoms): 55 to 148 s each on 16 vCPUs (AMD EPYC)."]}